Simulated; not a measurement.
{"formula": "VRh3In2", "space_group": "P4/mmm", "property": "altermagnetism and spin splitting", "method": {"name": "r²SCAN", "program": "dft", "known_error": "Its classing of a given order agreed with a second analysis for all 137 antiferromagnets in our tests, so it is as sure as the calculated order and structure."}, "notes": ["The remaining notes are on the crystal's structure and ground state.", "r²SCAN can give a metal moments that are too large, or that the real one lacks, and can choose the wrong order."], "caution": "The crystal's structure or ground state is in some doubt; see the notes after the results.", "structure": {"cell": {"a": 2.995, "c": 10.408}, "sites": [["V", "1a", 0, 0, 0], ["Rh", "1d", 0.5, 0.5, 0.5], ["Rh", "2h", 0.5, 0.5, 0.1466], ["In", "2g", 0, 0, 0.3273]], "relaxed_in": "r²SCAN", "starting_structure": "a guess, made by putting other elements into a known structure and scaling its cell"}, "values": {"is_altermagnet": false, "largest_spin_moment_within_a_sphere_μB": 1.11}, "ground_state": {"method": "r²SCAN", "program": "dft", "energy_above_hull_meV_per_atom": 35, "magnetic_order": "antiferromagnetic"}, "notes_on_the_results": {"notes": ["In the calculated order, spins are opposed in 1/4 of the V–V pairs at 3.00 Å and in half at 4.24 Å. The real crystal's pattern can be another.", "It isn't an altermagnet, since a translation takes one spin's atoms to the other's, which makes the two spins' bands the same at every k-point. None of the orders that were searched is one.", "The remaining notes are on the crystal's structure and ground state.", "The crystal's relaxation moved far from the starting structure.", "In its magnetic order, a distortion strains the crystal by up to 0.2% and shifts atoms by up to 0.10 Å, which is averaged out in the structure that is given."]}}